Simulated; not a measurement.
{"formula": "Mn13Ga9", "space_group": "C2/m", "property": "orbital make-up of the electronic states", "method": {"name": "r²SCAN, with Löwdin's projections of the states", "program": "our DFT code", "known_error": "In our tests on 61 crystals, our DFT code and VASP agreed within 0.05 eV on a centre and 1 point on a share nine times in ten, but another choice of orbitals often changes a share by 10 to 60% of itself, and typically moves a centre by 0.1 eV, or by 0.3 for an early metal's d and 0.7 for a metal's p."}, "notes": ["Our DFT code projects the states on free atoms' orbitals, made orthogonal by Löwdin's method, and our own script averages over energy, so counts and shares are approximate.", "A shell's centre is the mean energy of the middle 80% of its filled states, over all its element's atoms, and its marks are the means around their 10% and 90% points. Its count includes its share of the bonds, so a formally empty shell has one too.", "Energies are from the Fermi level, and states are counted down to −12 eV, or −17 for Ga 4s and Ga 4p. A shell may have gaps between its marks, so its centre is a mean and needn't be a level. Weight in a distant band can pull a mark far out, and the centre too.", "Densities of states are of both spins, and are converged to about 5%, except beside narrow peaks and in dips. Those at the Fermi level are averaged over about 0.1 eV, so beside a steep edge they take in its tail.", "The rest of the states lies in shells that aren't named, such as most elements' outer s, or in no orbital, as between the atoms. Most metals' empty p shells aren't projected on, so their neighbours' counts and shares take in part of that weight.", "The remaining notes are on the crystal's structure and ground state.", "r²SCAN can give a metal moments that are too large, or that the real one lacks, and can choose the wrong order.", "r²SCAN's large moments on Mn made several metals' volumes over 5% too large in our tests."], "caution": "The crystal's structure or ground state is in some doubt; see the notes after the results.", "values": {"filled_shells": {"Mn 3d": {"electrons_per_atom": 5.7, "centre_eV": -2.9, "lower_mark_eV": -4.5, "upper_mark_eV": -0.9}, "Ga 4s": {"electrons_per_atom": 1.3, "centre_eV": -6.88, "lower_mark_eV": -9.4, "upper_mark_eV": -2.4}, "Ga 4p": {"electrons_per_atom": 2.6, "centre_eV": -3.35, "lower_mark_eV": -7.2, "upper_mark_eV": -0.8}}, "states_at_the_fermi_level_per_eV_per_atom": 0.65, "mean_states_per_eV_per_atom_in_ranges_from_the_fermi_level": {"−1.5 to 0 eV": 0.56, "−0.3 to 0 eV": 0.59, "0 to 0.3 eV": 0.55, "0 to 1.5 eV": 0.68}, "shares_at_the_fermi_level_percent": {"Mn 3d": 71, "Ga 4p": 19, "Ga 4s": 3, "the rest": 7}, "states_at_the_fermi_level_per_eV_per_atom_of_its_element": {"Mn 3d": 0.78, "Ga 4s": 0.045, "Ga 4p": 0.29}}, "structure": {"cell": {"a": 10.565, "b": 8.36, "c": 9.001, "beta": 125.16}, "sites": [["Mn", "2a", 0, 0, 0], ["Mn", "4f", 0.25, 0.25, 0.5], ["Mn", "4h", 0, 0.2756, 0.5], ["Mn", "4i", 0.2586, 0, 0.0202], ["Mn", "4i", 0.4355, 0, 0.6807], ["Mn", "8j", 0.1893, 0.2634, 0.1596], ["Ga", "2b", 0, 0.5, 0], ["Ga", "4i", 0.1526, 0, 0.6186], ["Ga", "4i", 0.2855, 0, 0.3336], ["Ga", "8j", 0.0425, 0.2095, 0.8069]], "relaxed_in": "r²SCAN", "starting_structure": "a guess, made by putting other elements into another crystal's structure, and relaxing or resizing it with learned potentials"}, "ground_state": {"method": "r²SCAN", "program": "our DFT code", "energy_above_hull_meV_per_atom": 35, "magnetic_order": "antiferromagnetic"}, "notes_on_the_results": {"notes": ["Within 1.5 eV of the Fermi level the density of states, per eV and atom and averaged over about 0.1 eV, is highest (0.93) at +0.80 eV. Within 1.5 eV of the Fermi level it is lowest (0.45) at +0.50 eV.", "The remaining notes are on the crystal's structure and ground state.", "A non-collinear magnetic order, of which none was calculated, is likely to be lower.", "In its magnetic order, a distortion shifts atoms by up to 0.05 Å, which is averaged out in the structure that is given."]}, "run_times": {"this_property": ["Our DFT code, r²SCAN single point with density of states (44 atoms, 100 k-points, 567-point k-mesh for the density of states, spin-polarised): 36 min on 16 vCPUs (AMD EPYC)."]}}